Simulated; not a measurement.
{"material": "P4/nmm SnO(001) on P-1 CaGe₂O₅(010)", "family": "junctions of semiconductors and insulators", "design": {"substrate": "CaGe2O5", "film": "SnO", "fit": 1}, "method": "One abrupt interface between two stoichiometric slabs in vacuum, at 0 K, with the film strained to the substrate. Indices are on the axes of each space group's standard setting. Each crystal was relaxed beforehand in r²SCAN+rVV10 in VASP. The learned potential PET-MAD ranked its faces and endings, and with D3 chose the arrangement, and but for magnetic metals and some other magnets set the film's thinning and inner displacements and each slab's far face, which DFT holds as they are. r²SCAN+rVV10 in our DFT code (PAW, 480 eV, dipole correction) relaxed up to 6 Å on each side of the interface, and the same atoms of each slab alone, for up to three pairs of endings. The values are those of the pair with the highest work of separation less the cost of its two cuts, which is the potential's less what the bare slabs gain in DFT. Band edges are those of the unstrained bulk crystals in HSE06, plus any spin–orbit shift from r²SCAN in VASP, lined up by the atoms' potentials in each slab's middle, and followed to the interface along any field there.", "check_against_measurements": {"summary": "The valence offsets were compared with published measurements on 103 pairs, whatever face was measured, and the conduction offsets on 40, many of them derived from measured gaps. They were 0.91 and 0.93 eV off (root mean square). Half of the valence offsets were within 0.38 eV, but 19 missed by over 1 eV, and the worst by 3.9 eV. Sorted afterwards, those with a face that is said to be made neutral by a partly filled plane, or with a warning of a field, did no better than predicting no change, and those with a gap of over 6 eV were about 1.2 eV off. The work and the dipole are unchecked. About a fifth of the library was added after this comparison: most of its magnets, ordered alloys and semimetals, every crystal of over 24 atoms, and those with Pr, Nd or a noble gas.", "properties": {"valence offset": {"bar": "missed, with a mean error in a change of 0.92 eV, against a bar of 0.35 and 1.76 for predicting no change", "least_change_taken_as_resolved": "0.95 eV"}, "conduction offset": {"bar": "missed, with a mean error in a change of 0.70 eV, against a bar of 0.35 and 1.42 for predicting no change", "least_change_taken_as_resolved": "0.95 eV"}}}, "warnings": ["Nothing tests how far the two crystals would react in time, or whether this interface could be grown. Other faces, endings or oxygen contents can give very different values."], "caution": "Some of these results are doubtful; see the notes after them.", "substrate": {"formula": "CaGe2O5", "space_group": "P-1", "lattice_lengths_A": [5.413, 5.526, 6.858], "face": "(010)", "cells_in_the_ending": 1, "outer_planes_before_relaxing": "O, CaGeO at 1.6 Å, O at 2.0 Å, O₂ at 2.7 Å (the cut goes through a plane of CaGeO₂, and leaves it partly filled, with O)", "on_the_relaxed_bare_face": "each element's outermost atom lies at a depth of 0.0 Å for O, 1.1 Å for Ca and 1.2 Å for Ge", "hse06_gap_eV": 4.67, "r2scan_rvv10_gap_without_spin_orbit_coupling_eV": 3.48, "spin_orbit_coupling_included": true, "bare_ionisation_energy_eV": 8.84, "bare_electron_affinity_eV": 4.17}, "film": {"formula": "SnO", "space_group": "P4/nmm", "lattice_lengths_A": [3.797, 3.797, 4.771], "face": "(001)", "cells_in_the_ending": 1, "outer_planes_before_relaxing": "Sn, O₂ at 1.2 Å, Sn at 2.3 Å", "on_the_relaxed_bare_face": "each element's outermost atom lies at a depth of 0.0 Å for Sn and 1.1 Å for O", "note": "The lattice lengths are the unstrained crystal's, and the bare levels the strained film's.", "hse06_gap_eV": 0.24, "r2scan_rvv10_gap_without_spin_orbit_coupling_eV": -0.01, "spin_orbit_coupling_included": true, "bare_ionisation_energy_eV": 4.32, "bare_electron_affinity_eV": 4.08}, "fit": "5 cells of SnO(001) on 2 of CaGe₂O₅(010), with [110] along [100], in 72.7 Å² and 228 atoms; the film is strained by +0.9% and −0.1% in the plane and +0.3% along its normal", "values": {"valence_offset_eV": 4.56, "conduction_offset_eV": 0.13, "work_of_separation_J_per_m2": 0.48, "shortest_distance_across_A": 2.25, "interface_dipole_eV": 0.04, "alignment": "between types I and II, as the two conduction edges are nearly level"}, "standard_errors": {"valence_offset_eV": 0.2, "conduction_offset_eV": 0.2, "interface_dipole_eV": 0.2}, "definitions": {"valence_offset_eV": "The film's valence edge less the substrate's.", "conduction_offset_eV": "The film's conduction edge less the substrate's.", "work_of_separation_J_per_m2": "The energy to part the interface into two relaxed slabs, with the film still strained.", "shortest_distance_across_A": "The shortest distance between an atom of the substrate and one of the film.", "interface_dipole_eV": "How far joining raises the film's levels against the substrate's, from where a common vacuum level puts them.", "standard_errors": "Rough allowances for tied endings, a field in a slab, charge in r²SCAN's bands or a semimetal's gap on the k-mesh. They aren't statistical, and leave out the method's own error."}, "search": ["the learned potential PET-MAD, with D3's dispersion, relaxed 32 placings, and has a work of separation of 0.48 J/m² for this one", "CaGe₂O₅ ends, before relaxing and in one cell of its face, in O, CaGeO at 1.6 Å, O at 2.0 Å, O₂ at 2.7 Å (the cut goes through a plane of CaGeO₂, and leaves it partly filled, with O)", "SnO ends, before relaxing and in one cell of its face, in Sn, O₂ at 1.2 Å, Sn at 2.3 Å"], "other_endings": [], "bonding": "shortest distance across 2.25 Å (Sn–O, the film's atom first); contacts within 1.17 times their covalent radii and 0.7 Å of both atoms' shortest: Sn–O 1.4 per nm² at 2.25 Å, Sn–Ca 2.8 per nm² at 3.24–3.29 Å", "structure": {"cell_A": [[5.413, 0.0, 0.0], [-2.615, 13.427, 0.0], [0.0, 0.0, 57.6]], "symbols": "O Ca Ge O O O O Ge Ge O O O O Ge Ca O O Ca Ge O O O O Ge Ge O O O O Ge Ca O O Ca Ge O O O O Ge Ge O O O O Ge Ca O O Ca Ge O O O O Ge Ge O O O O Ge Ca O O Ca Ge O O O O Ge Ge O O O O Ge Ca O O Ca Ge O O O O Ge Ge O O O O Ge Ca O O Ca Ge O O O O Ge Ge O O O O Ge Ca O O Ca Ge O O O O Ge Ge O O O O Ge Ca O Sn O O Sn Sn O O Sn Sn O O Sn Sn O O Sn Sn O O Sn Sn O O Sn Sn O O Sn Sn O O Sn Sn O O Sn Sn O O Sn Sn O O Sn Sn O O Sn Sn O O Sn Sn O O Sn Sn O O Sn Sn O O Sn Sn O O Sn Sn O O Sn Sn O O Sn Sn O O Sn Sn O O Sn Sn O O Sn Sn O O Sn Sn O O Sn Sn O O Sn", "substrate_atoms": 128, "positions_from_the_learned_potential_A": [[2.94, 3.0, 6.79], [2.66, 1.07, 7.93], [3.4, 4.18, 7.93], [-0.59, 5.29, 7.92], [2.25, 5.44, 8.42], [3.71, 2.98, 9.27], [4.62, 0.6, 8.98], [0.63, 5.43, 9.32], [-0.19, 2.08, 9.78], [0.8, 3.57, 9.67], [1.56, 1.28, 10.13], [-0.86, 5.52, 10.71], [1.69, 5.6, 11.06], [3.17, 6.54, 11.11], [2.56, 3.34, 11.16], [4.52, 1.82, 11.42], [2.19, 0.34, 12.76], [0.14, 5.71, 12.95], [-0.39, 2.42, 12.96], [1.08, 3.38, 12.98], [3.76, 3.58, 13.38], [5.2, 1.02, 14.0], [2.03, 5.36, 14.2], [2.18, 3.58, 14.55], [1.48, 0.22, 14.55], [2.32, 1.8, 14.9], [-0.85, 6.14, 15.09], [0.6, 3.58, 15.72], [3.27, 3.78, 16.11], [-0.67, 4.74, 16.13], [4.21, 1.45, 16.14], [0.76, 0.1, 16.33], [-0.21, 5.27, 17.73], [1.76, 3.92, 17.92], [1.23, 0.63, 17.93], [2.7, 1.59, 17.95], [-0.04, 1.79, 18.35], [2.81, 5.95, 18.97], [3.65, 3.57, 19.17], [3.79, 1.79, 19.52], [-0.92, 5.15, 19.52], [3.94, 0.01, 19.87], [0.77, 4.35, 20.06], [2.21, 1.79, 20.69], [4.88, 1.99, 21.08], [0.94, 2.95, 21.1], [1.82, 6.38, 21.11], [3.8, 5.05, 21.35], [1.43, 3.56, 22.65], [3.4, 2.09, 22.87], [4.21, 5.58, 22.97], [0.3, 6.51, 23.01], [2.86, 6.64, 23.38], [4.41, 4.13, 23.96], [-0.27, 1.84, 24.41], [2.69, 13.41, 24.71], [0.73, 3.32, 24.29], [1.38, 4.78, 25.06], [2.26, 2.42, 24.81], [1.04, 13.36, 25.6], [1.08, 0.16, 26.16], [2.53, 1.21, 26.11], [3.34, 4.35, 26.16], [3.0, 2.33, 27.33], [-1.08, 9.71, 6.79], [-1.35, 7.78, 7.93], [-0.61, 10.89, 7.93], [0.8, 12.01, 7.92], [-1.76, 12.16, 8.42], [-0.31, 9.7, 9.27], [0.6, 7.32, 8.98], [2.03, 12.14, 9.32], [1.21, 8.79, 9.78], [2.2, 10.28, 9.67], [2.96, 8.0, 10.13], [0.54, 12.23, 10.71], [-2.33, 12.31, 11.06], [-0.84, 13.25, 11.11], [-1.46, 10.05, 11.16], [0.51, 8.53, 11.42], [3.59, 7.06, 12.76], [1.54, 12.42, 12.95], [1.01, 9.13, 12.96], [2.48, 10.09, 12.98], [-0.26, 10.29, 13.38], [1.19, 7.74, 14.0], [-1.98, 12.07, 14.2], [-1.84, 10.29, 14.55], [2.87, 6.94, 14.55], [3.72, 8.51, 14.9], [0.55, 12.85, 15.09], [1.99, 10.29, 15.72], [-0.75, 10.5, 16.11], [0.72, 11.45, 16.13], [0.2, 8.17, 16.14], [2.16, 6.81, 16.33], [1.19, 11.98, 17.73], [3.16, 10.63, 17.92], [2.63, 7.34, 17.93], [-1.31, 8.3, 17.95], [1.36, 8.5, 18.35], [-1.21, 12.66, 18.97], [-0.36, 10.28, 19.17], [-0.22, 8.5, 19.52], [0.48, 11.86, 19.52], [-0.08, 6.72, 19.87], [2.17, 11.06, 20.06], [3.61, 8.5, 20.69], [0.87, 8.71, 21.08], [2.34, 9.66, 21.1], [-2.2, 13.09, 21.11], [-0.22, 11.76, 21.35], [2.85, 10.21, 22.69], [-0.6, 8.78, 22.94], [0.19, 12.29, 22.98], [1.68, 13.23, 23.01], [-1.18, 13.32, 23.4], [0.41, 10.85, 23.99], [1.18, 8.55, 24.44], [1.31, 6.66, 24.69], [2.16, 10.03, 24.34], [2.77, 11.54, 25.08], [-1.71, 9.19, 25.0], [-0.32, 6.62, 25.58], [2.48, 6.77, 26.11], [-1.5, 7.81, 26.13], [-0.64, 11.36, 26.15], [-1.06, 8.61, 27.59], [0.87, 10.87, 50.81], [-0.48, 12.22, 49.65], [2.23, 12.22, 49.66], [3.5, 0.13, 48.51], [0.86, 10.87, 45.91], [-0.48, 12.21, 44.76], [2.23, 12.21, 44.77], [3.5, 0.12, 43.62], [0.86, 10.87, 41.13], [-0.48, 12.21, 39.98], [2.23, 12.21, 39.99], [3.5, 0.12, 38.83], [0.86, 10.87, 36.35], [-0.48, 12.21, 35.19], [2.23, 12.21, 35.21], [3.5, 0.12, 34.05], [0.95, 10.81, 31.42], [-0.57, 12.21, 30.47], [2.13, 12.23, 30.27], [3.32, 0.06, 29.11], [3.52, 2.82, 50.81], [2.17, 4.16, 49.65], [-0.54, 4.16, 49.66], [3.53, 5.5, 48.51], [3.51, 2.81, 45.91], [2.17, 4.15, 44.76], [-0.54, 4.15, 44.77], [3.53, 5.49, 43.62], [3.51, 2.81, 41.13], [2.17, 4.15, 39.98], [-0.54, 4.15, 39.99], [3.53, 5.49, 38.83], [3.51, 2.81, 36.35], [2.17, 4.15, 35.19], [-0.54, 4.15, 35.21], [3.53, 5.49, 34.05], [3.35, 2.79, 31.3], [2.03, 4.12, 30.13], [-0.67, 4.17, 30.35], [3.58, 5.49, 29.17], [0.79, 0.13, 50.81], [4.86, 1.47, 49.65], [2.15, 1.47, 49.66], [0.81, 2.82, 48.51], [0.79, 0.12, 45.91], [4.85, 1.47, 44.76], [2.15, 1.46, 44.77], [0.81, 2.81, 43.62], [0.79, 0.12, 41.13], [4.85, 1.47, 39.98], [2.15, 1.46, 39.99], [0.81, 2.81, 38.83], [0.79, 0.12, 36.35], [4.85, 1.47, 35.19], [2.15, 1.46, 35.21], [0.81, 2.81, 34.05], [0.63, 0.18, 31.38], [4.61, 1.46, 30.14], [1.89, 1.44, 30.13], [0.64, 2.83, 28.98], [3.55, 8.19, 50.81], [2.21, 9.53, 49.65], [-0.5, 9.53, 49.66], [-1.84, 10.87, 48.51], [3.55, 8.18, 45.91], [2.2, 9.52, 44.76], [-0.5, 9.52, 44.77], [-1.84, 10.86, 43.62], [3.55, 8.18, 41.13], [2.2, 9.52, 39.98], [-0.5, 9.52, 39.99], [-1.84, 10.86, 38.83], [3.55, 8.18, 36.35], [2.2, 9.52, 35.19], [-0.5, 9.52, 35.21], [-1.84, 10.86, 34.05], [3.75, 8.18, 31.34], [2.51, 9.63, 30.41], [-0.25, 9.58, 30.09], [-1.78, 10.91, 29.21], [0.83, 5.5, 50.81], [-0.52, 6.85, 49.65], [2.19, 6.85, 49.66], [0.85, 8.19, 48.51], [0.82, 5.49, 45.91], [-0.52, 6.84, 44.76], [2.19, 6.84, 44.77], [0.84, 8.18, 43.62], [0.82, 5.49, 41.13], [-0.52, 6.84, 39.98], [2.19, 6.84, 39.99], [0.84, 8.18, 38.83], [0.82, 5.49, 36.35], [-0.52, 6.84, 35.19], [2.19, 6.84, 35.21], [0.84, 8.18, 34.05], [0.89, 5.54, 31.33], [-0.28, 6.84, 30.01], [2.49, 6.72, 30.44], [0.8, 8.24, 28.77]], "relaxed_positions_A": [[2.94, 3.0, 6.79], [2.66, 1.07, 7.93], [3.4, 4.18, 7.93], [-0.59, 5.29, 7.92], [2.25, 5.44, 8.42], [3.71, 2.98, 9.27], [4.62, 0.6, 8.98], [0.63, 5.43, 9.32], [-0.19, 2.08, 9.78], [0.8, 3.57, 9.67], [1.56, 1.28, 10.13], [-0.86, 5.52, 10.71], [1.69, 5.6, 11.06], [3.17, 6.54, 11.11], [2.56, 3.34, 11.16], [4.52, 1.82, 11.42], [2.19, 0.34, 12.76], [0.14, 5.71, 12.95], [-0.39, 2.42, 12.96], [1.08, 3.38, 12.98], [3.76, 3.58, 13.38], [5.2, 1.02, 14.0], [2.03, 5.36, 14.2], [2.18, 3.58, 14.55], [1.48, 0.22, 14.55], [2.32, 1.8, 14.9], [-0.85, 6.14, 15.09], [0.6, 3.58, 15.72], [3.27, 3.78, 16.11], [-0.67, 4.74, 16.13], [4.21, 1.45, 16.14], [0.76, 0.1, 16.33], [-0.21, 5.27, 17.73], [1.76, 3.92, 17.92], [1.23, 0.63, 17.93], [2.7, 1.59, 17.95], [-0.04, 1.79, 18.35], [2.81, 5.95, 18.97], [3.65, 3.57, 19.17], [3.79, 1.79, 19.52], [-0.92, 5.15, 19.52], [3.94, 0.01, 19.87], [0.77, 4.35, 20.06], [2.21, 1.79, 20.69], [4.88, 1.99, 21.08], [0.94, 2.95, 21.1], [1.82, 6.38, 21.11], [3.8, 5.06, 21.32], [1.45, 3.53, 22.65], [3.4, 2.06, 22.9], [4.21, 5.58, 22.96], [0.3, 6.5, 22.98], [2.86, 6.64, 23.35], [4.41, 4.11, 23.92], [-0.26, 1.83, 24.39], [2.71, 13.41, 24.69], [0.74, 3.31, 24.29], [1.38, 4.79, 25.03], [2.26, 2.42, 24.84], [1.05, 13.37, 25.54], [1.09, 0.14, 26.13], [2.55, 1.19, 26.13], [3.32, 4.33, 26.14], [3.07, 2.32, 27.33], [-1.08, 9.71, 6.79], [-1.35, 7.78, 7.93], [-0.61, 10.89, 7.93], [0.8, 12.01, 7.92], [-1.76, 12.16, 8.42], [-0.31, 9.7, 9.27], [0.6, 7.32, 8.98], [2.03, 12.14, 9.32], [1.21, 8.79, 9.78], [2.2, 10.28, 9.67], [2.96, 8.0, 10.13], [0.54, 12.23, 10.71], [-2.33, 12.31, 11.06], [-0.84, 13.25, 11.11], [-1.46, 10.05, 11.16], [0.51, 8.53, 11.42], [3.59, 7.06, 12.76], [1.54, 12.42, 12.95], [1.01, 9.13, 12.96], [2.48, 10.09, 12.98], [-0.26, 10.29, 13.38], [1.19, 7.74, 14.0], [-1.98, 12.07, 14.2], [-1.84, 10.29, 14.55], [2.87, 6.94, 14.55], [3.72, 8.51, 14.9], [0.55, 12.85, 15.09], [1.99, 10.29, 15.72], [-0.75, 10.5, 16.11], [0.72, 11.45, 16.13], [0.2, 8.17, 16.14], [2.16, 6.81, 16.33], [1.19, 11.98, 17.73], [3.16, 10.63, 17.92], [2.63, 7.34, 17.93], [-1.31, 8.3, 17.95], [1.36, 8.5, 18.35], [-1.21, 12.66, 18.97], [-0.36, 10.28, 19.17], [-0.22, 8.5, 19.52], [0.48, 11.86, 19.52], [-0.08, 6.72, 19.87], [2.17, 11.06, 20.06], [3.61, 8.5, 20.69], [0.87, 8.71, 21.08], [2.34, 9.66, 21.1], [-2.2, 13.09, 21.11], [-0.21, 11.77, 21.33], [2.86, 10.2, 22.68], [-0.6, 8.77, 22.96], [0.2, 12.29, 22.97], [1.69, 13.22, 22.98], [-1.17, 13.33, 23.36], [0.41, 10.84, 23.96], [1.17, 8.54, 24.41], [1.31, 6.66, 24.68], [2.16, 10.03, 24.33], [2.79, 11.54, 25.04], [-1.72, 9.19, 25.0], [-0.34, 6.63, 25.53], [2.47, 6.77, 26.09], [-1.51, 7.8, 26.14], [-0.68, 11.3, 26.16], [-1.05, 8.61, 27.58], [0.87, 10.9, 50.65], [-0.48, 12.25, 49.49], [2.23, 12.25, 49.5], [3.5, 0.16, 48.35], [0.86, 10.9, 45.76], [-0.48, 12.24, 44.6], [2.23, 12.24, 44.62], [3.5, 0.15, 43.46], [0.86, 10.9, 40.97], [-0.48, 12.24, 39.82], [2.23, 12.24, 39.83], [3.5, 0.15, 38.68], [0.86, 10.9, 36.19], [-0.48, 12.24, 35.04], [2.23, 12.24, 35.05], [3.5, 0.15, 33.89], [0.92, 10.83, 31.44], [-0.59, 12.22, 30.46], [2.12, 12.26, 30.29], [3.31, 0.08, 29.13], [3.52, 2.85, 50.65], [2.17, 4.19, 49.49], [-0.53, 4.19, 49.5], [3.54, 5.53, 48.35], [3.52, 2.84, 45.76], [2.17, 4.18, 44.6], [-0.53, 4.18, 44.62], [3.54, 5.52, 43.46], [3.52, 2.84, 40.97], [2.17, 4.18, 39.82], [-0.53, 4.18, 39.83], [3.54, 5.52, 38.68], [3.52, 2.84, 36.19], [2.17, 4.18, 35.04], [-0.53, 4.18, 35.05], [3.54, 5.52, 33.89], [3.36, 2.82, 31.32], [2.05, 4.14, 30.13], [-0.64, 4.19, 30.34], [3.6, 5.51, 29.15], [0.8, 0.16, 50.65], [4.86, 1.51, 49.49], [2.16, 1.51, 49.5], [0.81, 2.85, 48.35], [0.79, 0.15, 45.76], [4.86, 1.5, 44.6], [2.15, 1.49, 44.62], [0.81, 2.84, 43.46], [0.79, 0.15, 40.97], [4.86, 1.5, 39.82], [2.15, 1.49, 39.83], [0.81, 2.84, 38.68], [0.79, 0.15, 36.19], [4.86, 1.5, 35.04], [2.15, 1.49, 35.05], [0.81, 2.84, 33.89], [0.63, 0.2, 31.4], [4.62, 1.48, 30.14], [1.91, 1.46, 30.14], [0.64, 2.85, 29.01], [3.56, 8.22, 50.65], [2.21, 9.56, 49.49], [-0.5, 9.56, 49.5], [-1.84, 10.9, 48.35], [3.55, 8.21, 45.76], [2.21, 9.55, 44.6], [-0.5, 9.55, 44.62], [-1.84, 10.89, 43.46], [3.55, 8.21, 40.97], [2.21, 9.55, 39.82], [-0.5, 9.55, 39.83], [-1.84, 10.89, 38.68], [3.55, 8.21, 36.19], [2.21, 9.55, 35.04], [-0.5, 9.55, 35.05], [-1.84, 10.89, 33.89], [3.72, 8.2, 31.34], [2.47, 9.64, 30.4], [-0.28, 9.59, 30.11], [-1.82, 10.94, 29.22], [0.83, 5.53, 50.65], [-0.51, 6.88, 49.49], [2.19, 6.88, 49.5], [0.85, 8.22, 48.35], [0.83, 5.53, 45.76], [-0.52, 6.87, 44.6], [2.19, 6.87, 44.62], [0.85, 8.21, 43.46], [0.83, 5.53, 40.97], [-0.52, 6.87, 39.82], [2.19, 6.87, 39.83], [0.85, 8.21, 38.68], [0.83, 5.53, 36.19], [-0.52, 6.87, 35.04], [2.19, 6.87, 35.05], [0.85, 8.21, 33.89], [0.91, 5.57, 31.33], [-0.27, 6.85, 29.99], [2.48, 6.76, 30.36], [0.81, 8.28, 28.8]], "largest_force_eV_per_A": 0.013}, "notes_on_the_results": {"warnings": ["The slab of CaGe₂O₅ carries a field, by which its levels are put 0.13 eV lower at the interface than in its middle. The values are less sure for that.", "CaGe₂O₅'s bare levels, and so the dipole, are those of its partly filled plane, and may be far from a real surface's. So may the line-up, where the crystals hardly bond.", "r²SCAN all but closes SnO's gap, so its edges are less sure.", "In r²SCAN's narrower gaps the two crystals' bands overlap, so charge that passes between them may make the offsets too small."]}, "run_times": ["structure search with the learned potential PET-MAD and D3 (228 atoms): 541 s on 16 vCPUs (AMD EPYC).", "r²SCAN+rVV10 potentials and edges of a bulk crystal in our DFT code, 2 runs (4 to 16 atoms): 7 s each on 16 vCPUs (AMD EPYC, Intel Xeon).", "HSE06 band edges of a bulk crystal in our DFT code, 2 runs (4 to 16 atoms): 8 to 16 s each on 16 vCPUs (AMD EPYC).", "r²SCAN+rVV10 relaxation of a slab in our DFT code, 3 runs (100 to 228 atoms): 65 to 1,671 s each on 16 vCPUs (Intel Xeon).", "r²SCAN+rVV10 single point of a slab in our DFT code, 3 runs (100 to 228 atoms): 68 to 346 s each on 16 vCPUs (Intel Xeon)."]}